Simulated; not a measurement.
{"formula": "Sr5Rh2Sb", "space_group": "I4/mcm", "property": "orbital make-up of the electronic states", "method": {"name": "r²SCAN, with Löwdin's projections of the states", "program": "our DFT code", "known_error": "In our tests on 61 crystals, our DFT code and VASP agreed within 0.05 eV on a centre and 1 point on a share nine times in ten, but another choice of orbitals often changes a share by 10 to 60% of itself, and typically moves a centre by 0.1 eV, or by 0.3 for an early metal's d and 0.7 for a metal's p."}, "notes": ["Our DFT code projects the states on free atoms' orbitals, made orthogonal by Löwdin's method, and our own script averages over energy, so counts and shares are approximate.", "A shell's centre is the mean energy of the middle 80% of its filled states, over all its element's atoms, and its marks are the means around their 10% and 90% points. Its count includes its share of the bonds, so a formally empty shell has one too.", "Energies are from the Fermi level, and states are counted down to −12 eV, or −17 for Sb 5s and Sb 5p. A shell may have gaps between its marks, so its centre is a mean and needn't be a level. Weight in a distant band can pull a mark far out, and the centre too.", "Densities of states are of both spins, and are converged to about 5%, except beside narrow peaks and in dips. Those at the Fermi level are averaged over about 0.1 eV, so beside a steep edge they take in its tail.", "The rest of the states lies in shells that aren't named, such as most elements' outer s, or in no orbital, as between the atoms. Most metals' empty p shells aren't projected on, so their neighbours' counts and shares take in part of that weight.", "The empty d shell of Sr is projected on for the shares, and not for the counts.", "The d shell of Sr is wide enough to take in part of the neighbours' states, so its weight at the Fermi level can be too high.", "These states are calculated without spin–orbit coupling, which would split Sb 5p."], "caution": "The crystal's structure or ground state is in some doubt; see the notes after the results.", "structure": {"cell": {"a": 8.182, "c": 15.162}, "sites": [["Sr", "4c", 0, 0, 0], ["Sr", "16l", 0.1713, 0.6713, 0.1333], ["Rh", "8h", 0.3852, 0.8852, 0], ["Sb", "4a", 0, 0, 0.25]], "relaxed_in": "r²SCAN", "starting_structure": "a guess, made by putting other elements into another crystal's structure, and relaxing or resizing it with learned potentials"}, "values": {"filled_shells": {"Rh 4d": {"electrons_per_atom": 9.0, "centre_eV": -1.63, "lower_mark_eV": -2.5, "upper_mark_eV": -0.8}, "Sb 5s": {"electrons_per_atom": 1.8, "centre_eV": -9.23, "lower_mark_eV": -9.3, "upper_mark_eV": -7.9}, "Sb 5p": {"electrons_per_atom": 4.9, "centre_eV": -2.4, "lower_mark_eV": -3.1, "upper_mark_eV": -1.4}}, "states_at_the_fermi_level_per_eV_per_atom": 0.42, "mean_states_per_eV_per_atom_in_ranges_from_the_fermi_level": {"−1.5 to 0 eV": 0.93, "−0.3 to 0 eV": 0.3, "0 to 0.3 eV": 0.49, "0 to 1.5 eV": 0.66}, "shares_at_the_fermi_level_percent": {"Sr 4d": 48, "Rh 4d": 14, "Sb 5p": 7, "Sb 5s": 1, "the rest": 30}, "states_at_the_fermi_level_per_eV_per_atom_of_its_element": {"Sr 4d": 0.32, "Rh 4d": 0.24, "Sb 5s": 0.033, "Sb 5p": 0.22}}, "ground_state": {"method": "r²SCAN", "program": "our DFT code", "energy_above_hull_meV_per_atom": 0, "magnetic_order": "ferromagnetic"}, "notes_on_the_results": {"notes": ["Within 1.5 eV of the Fermi level the density of states, per eV and atom and averaged over about 0.1 eV, is highest (2.59) at the lower end of that range. Within 1.5 eV of the Fermi level it is lowest (0.28) at −0.20 eV.", "The remaining notes are on the crystal's structure and ground state.", "DFT often gives a metal weak moments that the real one lacks, so this one's may not be real."]}, "run_times": {"this_property": ["Our DFT code, r²SCAN single point with density of states, 4 runs (16 atoms, 5×5×5 k-mesh, 9×9×9 k-mesh for the density of states, spin-polarised): 92 s to 1.7 min each on 16 vCPUs (AMD EPYC), summing to 6.4 min.", "Of these, the runs added for the analysis of the shells (methods run: r²SCAN) used 49 vCPU-minutes.", "Of these, the runs added for the analysis of the Fermi level (methods run: r²SCAN) used 53 vCPU-minutes.", "A calculation may also rest on runs that weren't added for it."]}}